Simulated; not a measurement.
{"series": "Reactions with In(CH3)3 in the gas: exchange of ligands, by its In–CH3, at a precursor's CH2CHCH2", "what_changes": "the precursor, which may be a fragment of one or the product of its earlier exchanges, and may never have been made", "about": "These values are gathered from the members' own records, and the series may have further members that aren't given here. A pair of members is compared in the methods that have both. The methods disagree on it if two put it in opposite orders, each by more than any stated margin, and it's otherwise too close to tell if one is within that margin. Signs are counted likewise. A percentage is null where the mean size is within the margin. Agreement between methods doesn't show that they're right.", "quantities": [{"quantity": "the reaction's enthalpy at 298 K, in kJ/mol", "methods_and_checks": ["Single points in def2-TZVPD in PySCF, on ωB97X-D3(BJ) structures (or in a few cases ωB97X-V's) that the learned potential OrbMol-v2 proposed, with harmonic thermal terms. Each is one reaction of free molecules in the gas, which was listed by rule, and the pair may react faster in another way. Against measurements on small molecules, ωB97M-V missed three of our five marks. Its reaction enthalpies are off by 7 kJ/mol on average (8%) in 27 cases with no transition metal, which passed, and by 20 (24%) in 14 with one, which missed. Its 16 rates of abstraction are off threefold on average, which passed. Its 12 other rates are off twentyfold, and their changes between like cases by 106%, which missed. The worst are its only two of transition metals: Ti(NMe2)4 with NH3 is ten million times too slow, for no known reason, and Fe(CO)4 with H2, which changes spin, 20,000 times too fast. Its 20 activation energies are off by 7 kJ/mol (42%), which missed. In that order CCSD(T), which lacks that Ti case, is off by 6%, 16%, elevenfold, eightfold and 21%. Four more cases have no calculated rate. Nearly all the rates are of silanes and germanes, and none is of Mo, W, Ru, Rh or Ir, nor of an exchange between centres, a silylation, an addition to an oxo or a transfer of O."], "members": [{"member": "Ni(CH2CHCH2)Cp + In(CH3)3 → Ni(CH3)Cp + In(CH2CHCH2)(CH3)2 (Cp is cyclopentadienyl, C5H5) (Ni(CH3)Cp as a triplet)", "note": "Its own record has doubts.", "ωB97M-V": 102.9, "PW6B95-D3(BJ)": 103.8, "PBE0-D3(BJ)": 101.2, "r²SCAN-D4": 142.7}, {"member": "Rh(CH2CHCH2)(CO)2 + In(CH3)3 → Rh(CH3)(CO)2 + In(CH2CHCH2)(CH3)2", "ωB97M-V": 158.0, "PW6B95-D3(BJ)": 157.7, "PBE0-D3(BJ)": 157.2, "r²SCAN-D4": 157.2}], "agreement": {"margin": 4.0, "all methods": {"on_each_member's_sign": {"agree": 2, "disagree": 0}, "on_each_pair's_order": {"agree": 1, "disagree": 0}}, "PW6B95-D3(BJ) against ωB97M-V": {"on_each_member's_sign": {"agree": 2, "disagree": 0}, "on_each_pair's_order": {"agree": 1, "disagree": 0}, "mean_difference": 0.3, "mean_absolute_difference_as_percent_of_the_mean_size": 0.5, "mean_absolute_difference_in_changes_between_members_as_percent_of_their_mean_size": 2.2}, "PBE0-D3(BJ) against ωB97M-V": {"on_each_member's_sign": {"agree": 2, "disagree": 0}, "on_each_pair's_order": {"agree": 1, "disagree": 0}, "mean_difference": -1.25, "mean_absolute_difference_as_percent_of_the_mean_size": 1.0, "mean_absolute_difference_in_changes_between_members_as_percent_of_their_mean_size": 1.6}, "r²SCAN-D4 against ωB97M-V": {"on_each_member's_sign": {"agree": 2, "disagree": 0}, "on_each_pair's_order": {"agree": 1, "disagree": 0}, "mean_difference": 19.5, "mean_absolute_difference_as_percent_of_the_mean_size": 15.6, "mean_absolute_difference_in_changes_between_members_as_percent_of_their_mean_size": 73.7}}}]}